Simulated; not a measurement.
{"property": "wetting of a surface by a metal: the energies of its first pseudomorphic layers", "metal": "Au", "substrate": "Mo(110)", "series": ["Whole layers on Mo(110), by the metal", "Whole layers of Au, by the substrate"], "slab": "The slab was cut from the bulk crystal, and its lowest 2 atoms are held. Its cell has 8 atoms.", "method": "Plane-wave PAW DFT, with a dipole correction, a 17×15 k-mesh and 0.15 eV of Gaussian smearing, from which the energies are extrapolated to none. r²SCAN+rVV10 (cutoff 450 eV) chose the structures. PBEsol (420 eV), rev-vdW-DF2 (420 eV) and RPBE (420 eV) relaxed those again wherever they give a value, with no wider search. Each of these has its own lattice constant. In the DFT code each final energy had a search for lower electronic states with collinear spins, which doesn't try every magnetic order. There is no spin–orbit, zero-point or thermal term, and no vibrations were calculated. The free atom is in each method's lowest state, which needn't be the real atom's.", "search": "Each layer has one atom in the face's smallest cell. It was relaxed from each deep hollow of the best stack so far. Each method then relaxed the best again from a shifted start with no symmetry, while the other places may be saddles. The buried layer began as the first, with its atom and the substrate's top one swapped. The face's smallest cell allows nothing with a longer period, such as a slightly denser or looser layer, a dislocation, a ripple, or an alloy or antiferromagnetic order within a layer, any of which could lie lower. The clean face is unreconstructed too, which favours wetting where the real one reconstructs.", "definitions": "A layer's energy is the best stack's with it less the best without it, for each atom, over the unstrained bulk metal. If the first is negative, a whole layer is lower than large islands on this bare surface, so the metal wets it in equilibrium. If it's positive, this pseudomorphic layer alone doesn't wet.", "known_errors": "This method missed our own mark against measurements. In r²SCAN+rVV10 the first layer's sign gave the observed growth in 29 of 35 pairs, and wrongly said 'wets' in 1 and 'does not wet' in 5, while guessing that metals alone are wetted gets 29. Most of the latter misses are cobalt's. Real growth needn't be in equilibrium, and no nitride or carbide was among those pairs. On twelve of their own faces, metals' layers, which should be zero, were within 0.04 eV of it (about 1% of their cohesive energies). The smallest cell can hold a layer that isn't stable. Growing a stack layer by layer can miss a lower one. ", "layers'_energies_over_the_bulk_metal_eV": {"layer 1": {"r²SCAN+rVV10": -0.59, "PBEsol": -0.63, "rev-vdW-DF2": -0.61, "RPBE": -0.61}, "layer 2": {"r²SCAN+rVV10": -0.04, "PBEsol": -0.02, "rev-vdW-DF2": -0.02, "RPBE": -0.02}, "layer 3": {"r²SCAN+rVV10": 0.06, "PBEsol": 0.07, "rev-vdW-DF2": 0.07, "RPBE": 0.08}}, "agreement_on_the_sign": {"layer 1": "all 4 methods agree", "layer 2": "too close to tell, as a value is within 0.04 eV of zero", "layer 3": "all 4 methods agree"}, "first_layer's_change_of_the_surface_energy_J_per_m2": {"r²SCAN+rVV10": -1.34, "PBEsol": -1.46, "rev-vdW-DF2": -1.4, "RPBE": -1.37}, "first_layer's_binding_against_free_atoms_eV": {"r²SCAN+rVV10": 4.4, "PBEsol": 4.36, "rev-vdW-DF2": 3.98, "RPBE": 3.07}, "first_layer_buried_under_the_substrate's_top_layer_over_lying_on_it_eV": {"r²SCAN+rVV10": 1.42, "PBEsol": 1.37, "rev-vdW-DF2": 1.37, "RPBE": 1.43}, "free_atom's_unpaired_electrons": {"r²SCAN+rVV10": 1.0, "PBEsol": 1.0, "rev-vdW-DF2": 1.0, "RPBE": 1.0}, "bulk_metal_cohesive_energy_eV": {"r²SCAN+rVV10": 3.82, "PBEsol": 3.73, "rev-vdW-DF2": 3.37, "RPBE": 2.46}, "in_r²SCAN+rVV10": {"surface_cell_ang": [[2.722, 0.0], [1.815, 2.566]], "bulk_metal": "fcc, with a = 4.101 Å", "principal_strains_of_the_layers_percent": {"against its own fcc (111)": [8.4, -11.5], "against bcc (110) at the same volume per atom": [-3.4, -3.4]}, "clean_slab": {"work_function_eV": 4.72}, "with 1 layer": {"neighbours_beneath_from_the_first_layer_up": ["2 Mo at 2.87 Å and 1 Mo at 2.91 Å"], "bader_charges_from_the_first_layer_up_e": [-0.29], "Hirshfeld_moments_from_the_first_layer_up_muB": [0.0], "top_layer's_d_band_centre_within_-10_to_8_eV_of_the_Fermi_level_eV": -4.26, "work_function_eV": 4.89, "atoms_ang": ["Mo 0.000 0.000 2.000", "Mo 0.907 1.283 4.223", "Mo -0.001 0.000 6.447", "Mo 0.904 1.284 8.673", "Mo -0.003 0.000 10.900", "Mo 0.904 1.282 13.123", "Mo 0.000 -0.004 15.352", "Mo 0.915 1.274 17.507", "Au 1.412 2.846 19.853"]}, "with 2 layers": {"neighbours_beneath_from_the_first_layer_up": ["3 Mo at 2.86 Å", "1 Au at 2.95 Å and 2 Au at 2.97 Å"], "bader_charges_from_the_first_layer_up_e": [-0.25, -0.06], "Hirshfeld_moments_from_the_first_layer_up_muB": [0.0, 0.0], "top_layer's_d_band_centre_within_-10_to_8_eV_of_the_Fermi_level_eV": -3.79, "work_function_eV": 5.15, "atoms_ang": ["Mo 0.000 0.000 2.000", "Mo 0.907 1.283 4.223", "Mo -0.002 0.001 6.448", "Mo 0.902 1.286 8.673", "Mo -0.008 0.004 10.900", "Mo 0.896 1.290 13.124", "Mo -0.008 0.004 15.347", "Mo 0.915 1.276 17.519", "Au 1.368 2.878 19.848", "Au 4.526 4.495 22.299"]}, "with 3 layers": {"neighbours_beneath_from_the_first_layer_up": ["2 Mo at 2.85 Å and 1 Mo at 2.88 Å", "1 Au at 2.92 Å, 1 Au at 2.94 Å and 1 Au at 2.96 Å", "2 Au at 2.96 Å and 1 Au at 2.99 Å"], "top_layer's_other_places_over_this_one_eV": {"1 Au at 2.94 Å, 1 Au at 2.95 Å and 1 Au at 3.06 Å, and straight above Au at a depth of 4.88 Å": 0.01}, "bader_charges_from_the_first_layer_up_e": [-0.26, -0.01, -0.03], "Hirshfeld_moments_from_the_first_layer_up_muB": [0.0, 0.0, 0.0], "top_layer's_d_band_centre_within_-10_to_8_eV_of_the_Fermi_level_eV": -3.69, "work_function_eV": 5.33, "atoms_ang": ["Mo 0.000 0.000 2.000", "Mo 0.907 1.283 4.223", "Mo -0.002 0.002 6.448", "Mo 0.904 1.288 8.673", "Mo -0.006 0.007 10.898", "Mo 0.899 1.292 13.122", "Mo -0.004 0.006 15.345", "Mo 0.917 1.278 17.522", "Au 1.399 2.862 19.844", "Au 4.536 4.476 22.266", "Au 7.739 6.058 24.722"]}, "with the buried layer": {"top_atoms_ang": ["Mo 0.909 1.280 13.124", "Mo 0.011 -0.011 15.303", "Au 0.568 1.522 17.661", "Mo 1.939 2.478 19.980"]}}, "run_times": ["r²SCAN+rVV10 relaxation of a bulk metal in the DFT code, 2 runs (1 atoms): 8 to 9 s each on 8 vCPUs (AMD EPYC).", "r²SCAN+rVV10 relaxation of a clean slab (8 atoms): 81 s on 16 vCPUs (AMD EPYC).", "r²SCAN+rVV10 relaxation of whole layers, with the search for lower states, in the DFT code, 10 runs (9 to 11 atoms): 168 to 314 s each on 8 vCPUs (AMD EPYC).", "r²SCAN+rVV10 relaxation of whole layers from a shifted start, with no symmetry, in the DFT code, 4 runs (9 to 11 atoms): 61 to 210 s each on 8 vCPUs (AMD EPYC).", "PBEsol relaxation of a bulk metal in the DFT code, 2 runs (1 atoms): 7 s each on 8 vCPUs (AMD EPYC).", "PBEsol relaxation of a clean slab (8 atoms): 17 s on 16 vCPUs (AMD EPYC).", "PBEsol relaxation of whole layers, with the search for lower states, in the DFT code, 4 runs (9 to 11 atoms): 70 to 183 s each on 8 vCPUs (AMD EPYC).", "PBEsol relaxation of whole layers from a shifted start, with no symmetry, in the DFT code, 4 runs (9 to 11 atoms): 26 to 72 s each on 8 vCPUs (AMD EPYC).", "rev-vdW-DF2 relaxation of a bulk metal in the DFT code, 2 runs (1 atoms): 7 s each on 8 vCPUs (AMD EPYC).", "rev-vdW-DF2 relaxation of a clean slab (8 atoms): 16 s on 16 vCPUs (AMD EPYC).", "rev-vdW-DF2 relaxation of whole layers, with the search for lower states, in the DFT code, 4 runs (9 to 11 atoms): 82 to 114 s each on 8 vCPUs (AMD EPYC).", "rev-vdW-DF2 relaxation of whole layers from a shifted start, with no symmetry, in the DFT code, 4 runs (9 to 11 atoms): 37 to 185 s each on 8 vCPUs (AMD EPYC).", "RPBE relaxation of a bulk metal in the DFT code, 2 runs (1 atoms): 7 s each on 8 vCPUs (AMD EPYC).", "RPBE relaxation of a clean slab (8 atoms): 15 s on 16 vCPUs (AMD EPYC).", "RPBE relaxation of whole layers, with the search for lower states, in the DFT code, 4 runs (9 to 11 atoms): 76 to 149 s each on 8 vCPUs (AMD EPYC).", "RPBE relaxation of whole layers from a shifted start, with no symmetry, in the DFT code, 4 runs (9 to 11 atoms): 31 to 153 s each on 8 vCPUs (AMD EPYC).", "r²SCAN+rVV10 single point of a clean slab, with the search for lower states, in the DFT code (8 atoms): 79 s on 16 vCPUs (AMD EPYC).", "r²SCAN+rVV10 states of a free atom in the DFT code (1 atoms): 21 s on 8 vCPUs (AMD EPYC).", "PBEsol single point of a clean slab, with the search for lower states, in the DFT code (8 atoms): 32 s on 16 vCPUs (AMD EPYC).", "PBEsol states of a free atom in the DFT code (1 atoms): 10 s on 8 vCPUs (AMD EPYC).", "rev-vdW-DF2 single point of a clean slab, with the search for lower states, in the DFT code (8 atoms): 39 s on 16 vCPUs (AMD EPYC).", "rev-vdW-DF2 states of a free atom in the DFT code (1 atoms): 17 s on 8 vCPUs (AMD EPYC).", "RPBE single point of a clean slab, with the search for lower states, in the DFT code (8 atoms): 37 s on 16 vCPUs (AMD EPYC).", "RPBE states of a free atom in the DFT code (1 atoms): 9 s on 8 vCPUs (AMD EPYC)."]}